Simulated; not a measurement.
{"series": "Wet etching by OH⁻, with 3 further water molecules: Hf(OH)₃ bound to a metal through O", "what_changes": "the group that leaves", "about": "These values are gathered from the members' own records, and the series may have further members that aren't given here. A pair of members is compared in the methods that have both. The methods disagree on it if two put it in opposite orders, each by more than any stated margin, and it's otherwise too close to tell if one is within that margin. Signs are counted likewise. A percentage is null where the mean size is within the margin. Agreement between methods doesn't show that they're right.", "quantities": [{"quantity": "the free-energy barrier at 25 °C, in kJ/mol, as the largest rise from the separate reactants, their complex or an intermediate", "methods_and_checks": ["Each cluster is a free molecule, whose name gives the bond that breaks after a dash, or as atoms 1 and 2 of its SMILES, and one step's rate isn't a film's etch rate. The functionals' values are def2-TZVPD single points by PySCF 2.15.1, in SMD water unless another continuum is named, on B3LYP-D4's structures, which a learned potential proposed, and with B3LYP-D4's vibrations. Any CCSD(T) is Psi4 1.11's DLPNO, with MP2's correction to the basis limit and ωB97M-V's solvation. The separate reactants are the cluster alone, and the etchant with its waters, each at 1 mol/L but for water, which is pure. Every method's barrier is along the path whose top is the lowest found by ωB97M-V, though it may start from a minimum beside that path, and every method's highest free energy is on that same path, which needn't be the lowest by the other methods. These calculations missed their check against measurements. ωB97M-V's barriers are 13 kJ/mol (17%) off on average for molecules in water, and order 49 of 53 clearly different pairs rightly, but its differences are about as far off as the measured ones are large. Against films' etch rates it's 27 kJ/mol (30%) off for Si, Ge and their compounds, and 44 (54%) too low for metals' oxides. It orders only 24 of 35 clear pairs of films rightly, and wrongly makes nitride faster than silica in dilute HF, and Ge slower than Si in H₂O₂.", "A metal starts with at most four neighbours here, fewer than it has in many solids, and so may react far more easily than its film. Its levels include its uptake of water, which is taken to be fast, so they aren't like for like with a nonmetal's. It can take up only the case's own few waters, which it shares with any second metal, so it may still have too few.", "Water's own path also runs in such a bath, so a barrier above water's doesn't mean that this etchant slows the step."], "members": [{"member": "Hf(OH)₃–OHf(OH)₃", "note": "Hydrolysis.", "ωB97M-V": 55.5, "PBE0-D3(BJ)": 48.6, "r²SCAN-D4": 48.5, "LC-ωPBE-D3(BJ)": 56.0, "ωB97M-V in C-PCM": 60.8}, {"member": "Hf(OH)₃–OZr(OH)₃", "note": "Hydrolysis.", "ωB97M-V": 62.4, "PBE0-D3(BJ)": 53.9, "r²SCAN-D4": 53.7, "LC-ωPBE-D3(BJ)": 62.4, "ωB97M-V in C-PCM": 72.5}, {"member": "Hf(OH)₃–OTi(OH)₃", "note": "Hydrolysis. Its record lists a doubt.", "ωB97M-V": 69.5, "PBE0-D3(BJ)": 64.2, "r²SCAN-D4": 64.1, "LC-ωPBE-D3(BJ)": 69.2, "ωB97M-V in C-PCM": 84.1}, {"member": "Hf(OH)₃–OAl(OH)₂(H₂O)", "note": "Hydrolysis.", "ωB97M-V": 43.2, "PBE0-D3(BJ)": 46.6, "r²SCAN-D4": 40.2, "LC-ωPBE-D3(BJ)": 46.1, "ωB97M-V in C-PCM": 39.1}, {"member": "Hf(OH)₃–OY(OH)₂(H₂O)", "note": "Hydrolysis.", "ωB97M-V": 64.5, "PBE0-D3(BJ)": 54.5, "r²SCAN-D4": 56.5, "LC-ωPBE-D3(BJ)": 63.8, "ωB97M-V in C-PCM": 64.0}], "agreement": {"margin": 4.0, "all methods": {"on_each_member's_sign": {"agree": 5, "disagree": 0}, "on_each_pair's_order": {"agree": 7, "disagree": 0, "too_close_to_tell": 3}}, "PBE0-D3(BJ) against ωB97M-V": {"on_each_member's_sign": {"agree": 5, "disagree": 0}, "on_each_pair's_order": {"agree": 8, "disagree": 0, "too_close_to_tell": 2}, "mean_difference": -5.46, "mean_absolute_difference_as_percent_of_the_mean_size": 11.6, "mean_absolute_difference_in_changes_between_members_as_percent_of_their_mean_size": 48.7}, "r²SCAN-D4 against ωB97M-V": {"on_each_member's_sign": {"agree": 5, "disagree": 0}, "on_each_pair's_order": {"agree": 9, "disagree": 0, "too_close_to_tell": 1}, "mean_difference": -6.42, "mean_absolute_difference_as_percent_of_the_mean_size": 10.9, "mean_absolute_difference_in_changes_between_members_as_percent_of_their_mean_size": 22.7}, "LC-ωPBE-D3(BJ) against ωB97M-V": {"on_each_member's_sign": {"agree": 5, "disagree": 0}, "on_each_pair's_order": {"agree": 9, "disagree": 0, "too_close_to_tell": 1}, "mean_difference": 0.48, "mean_absolute_difference_as_percent_of_the_mean_size": 1.5, "mean_absolute_difference_in_changes_between_members_as_percent_of_their_mean_size": 13.0}, "ωB97M-V in C-PCM against ωB97M-V": {"on_each_member's_sign": {"agree": 5, "disagree": 0}, "on_each_pair's_order": {"agree": 8, "disagree": 0, "too_close_to_tell": 2}, "mean_difference": 5.08, "mean_absolute_difference_as_percent_of_the_mean_size": 11.7, "mean_absolute_difference_in_changes_between_members_as_percent_of_their_mean_size": 77.9}}}, {"quantity": "the path's highest free energy above the separate reactants at 25 °C, in kJ/mol", "methods_and_checks": ["Each cluster is a free molecule, whose name gives the bond that breaks after a dash, or as atoms 1 and 2 of its SMILES, and one step's rate isn't a film's etch rate. The functionals' values are def2-TZVPD single points by PySCF 2.15.1, in SMD water unless another continuum is named, on B3LYP-D4's structures, which a learned potential proposed, and with B3LYP-D4's vibrations. Any CCSD(T) is Psi4 1.11's DLPNO, with MP2's correction to the basis limit and ωB97M-V's solvation. The separate reactants are the cluster alone, and the etchant with its waters, each at 1 mol/L but for water, which is pure. Every method's barrier is along the path whose top is the lowest found by ωB97M-V, though it may start from a minimum beside that path, and every method's highest free energy is on that same path, which needn't be the lowest by the other methods. These calculations missed their check against measurements. ωB97M-V's barriers are 13 kJ/mol (17%) off on average for molecules in water, and order 49 of 53 clearly different pairs rightly, but its differences are about as far off as the measured ones are large. Against films' etch rates it's 27 kJ/mol (30%) off for Si, Ge and their compounds, and 44 (54%) too low for metals' oxides. It orders only 24 of 35 clear pairs of films rightly, and wrongly makes nitride faster than silica in dilute HF, and Ge slower than Si in H₂O₂.", "A metal starts with at most four neighbours here, fewer than it has in many solids, and so may react far more easily than its film. Its levels include its uptake of water, which is taken to be fast, so they aren't like for like with a nonmetal's. It can take up only the case's own few waters, which it shares with any second metal, so it may still have too few.", "Water's own path also runs in such a bath, so a barrier above water's doesn't mean that this etchant slows the step."], "members": [{"member": "Hf(OH)₃–OHf(OH)₃", "ωB97M-V": -95.5, "PBE0-D3(BJ)": -65.9, "r²SCAN-D4": -88.1, "LC-ωPBE-D3(BJ)": -86.3, "ωB97M-V in C-PCM": -148.0}, {"member": "Hf(OH)₃–OZr(OH)₃", "ωB97M-V": -74.9, "PBE0-D3(BJ)": -47.4, "r²SCAN-D4": -70.2, "LC-ωPBE-D3(BJ)": -65.9, "ωB97M-V in C-PCM": -122.1}, {"member": "Hf(OH)₃–OTi(OH)₃", "ωB97M-V": -26.1, "PBE0-D3(BJ)": -14.9, "r²SCAN-D4": -27.7, "LC-ωPBE-D3(BJ)": -19.7, "ωB97M-V in C-PCM": -52.6}, {"member": "Hf(OH)₃–OAl(OH)₂(H₂O)", "ωB97M-V": -68.6, "PBE0-D3(BJ)": -45.5, "r²SCAN-D4": -64.6, "LC-ωPBE-D3(BJ)": -56.2, "ωB97M-V in C-PCM": -107.9}, {"member": "Hf(OH)₃–OY(OH)₂(H₂O)", "ωB97M-V": -76.6, "PBE0-D3(BJ)": -49.4, "r²SCAN-D4": -68.5, "LC-ωPBE-D3(BJ)": -65.1, "ωB97M-V in C-PCM": -130.5}], "agreement": {"margin": 4.0, "all methods": {"on_each_member's_sign": {"agree": 5, "disagree": 0}, "on_each_pair's_order": {"agree": 7, "disagree": 0, "too_close_to_tell": 3}}, "PBE0-D3(BJ) against ωB97M-V": {"on_each_member's_sign": {"agree": 5, "disagree": 0}, "on_each_pair's_order": {"agree": 7, "disagree": 0, "too_close_to_tell": 3}, "mean_difference": 23.7, "mean_absolute_difference_as_percent_of_the_mean_size": 34.7, "mean_absolute_difference_in_changes_between_members_as_percent_of_their_mean_size": 28.1}, "r²SCAN-D4 against ωB97M-V": {"on_each_member's_sign": {"agree": 5, "disagree": 0}, "on_each_pair's_order": {"agree": 8, "disagree": 0, "too_close_to_tell": 2}, "mean_difference": 4.52, "mean_absolute_difference_as_percent_of_the_mean_size": 7.6, "mean_absolute_difference_in_changes_between_members_as_percent_of_their_mean_size": 15.5}, "LC-ωPBE-D3(BJ) against ωB97M-V": {"on_each_member's_sign": {"agree": 5, "disagree": 0}, "on_each_pair's_order": {"agree": 9, "disagree": 0, "too_close_to_tell": 1}, "mean_difference": 9.7, "mean_absolute_difference_as_percent_of_the_mean_size": 14.2, "mean_absolute_difference_in_changes_between_members_as_percent_of_their_mean_size": 9.9}, "ωB97M-V in C-PCM against ωB97M-V": {"on_each_member's_sign": {"agree": 5, "disagree": 0}, "on_each_pair's_order": {"agree": 9, "disagree": 0, "too_close_to_tell": 1}, "mean_difference": -43.9, "mean_absolute_difference_as_percent_of_the_mean_size": 64.2, "mean_absolute_difference_in_changes_between_members_as_percent_of_their_mean_size": 46.3}}}]}